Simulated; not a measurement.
{"property": "structure and energy of a dislocation's core", "host": "AlN", "host_structure": "wurtzite", "dislocation": "basal 30° Shockley partial", "burgers_vector": "1/3⟨1-100⟩, 1.79 Å long", "line": "⟨11-20⟩", "glide_plane": "(0001)", "form": "shuffle set, without the glide set's core column", "series": "The basal 30° Shockley partial by host and by form, and the dislocations of AlN.", "cell": "A periodic cell of 284 atoms, 6.2 Å long along the line, has two straight dislocations of opposite sign, joined by a ribbon of I2 stacking fault. Each lies 14 Å from the nearest other, and the cell was strained to cancel its mean stress, except along the line. The two cores are chemically unlike, and can carry opposite charges, which shifts each one's electrostatic potential.", "method": "Plane-wave PAW DFT, at 0 K, with no vibrations or spin–orbit coupling. Every run has a cutoff of 330 eV (the middle of its fade, and below the program's default for many elements) and Gaussian smearing of 0.01 eV. r²SCAN relaxed the structures, at its own lattice. The values in HSE06 and a dielectric-dependent r²SCAN hybrid (23.6% exact exchange, which is 1/ε∞ in r²SCAN) are single points on those. Each supercell's energy follows the DFT code's search for lower electronic states, magnetic ones included. Forces are under 0.005 eV/Å on a 1×1×2 k-mesh that is shifted by a quarter step. The final energies and bands are on Γ-centred meshes, of 1×1×6 in r²SCAN, and 1×1×4 in HSE06 and the dielectric-dependent r²SCAN hybrid.", "search": "Classical potentials, fitted to other crystals of this sort or to this one, relaxed 718 starts from elasticity, some after heating. DFT relaxed 3 of their low or well-known forms. The learned potential PET-MAD then relaxed 320 random leaps from the lowest, and DFT relaxed 2 of its other forms. Only neutral, stoichiometric cells of this period were tried.", "definition": "Energies are for each Å of one dislocation, as the mean of the two. The excess is over the same atoms in the perfect crystal, and depends on this cell. The core's energy is that less the array's anisotropic elastic energy and the fault's, such that a lone dipole of width d along x has 2 E_core + 2 K ln(d/b) + γd. So it depends on the choice of b as the core's radius. The excess volume is the cell's over the crystal's for the same atoms, at the crystal's length along the line. Forms are compared by the core's energy, with r²SCAN's elastic and fault energies in every method.", "known_errors": "This kind of calculation missed its check against measurements. Only 4 of 11 HSE06 level depths were within a factor of 1.5 (median error 61%), and those of partials in CdTe, ZnSe and GaN, which charge each other in these cells, were 680–850% too deep. r²SCAN matched 9 of 11 imaged forms, no better than guessing, missing AlN's edge and GaN's mixed core. Two spacings in CdTe were 1% and 11% too wide. Energies and bond lengths are unchecked. For the lowest forms of 12 partials and Lomer dislocations, a cell with 1.8 times the atoms changed the core's energy by 0.005 eV/Å (2%) on average, and the array's HSE06 gap by 0.05 eV (5%). Split and metallic cores can change several times as much. In 19 random cases, twice as many leaps from another seed found a lower form twice, by up to 0.015 eV/Å (4%), and once missed the first search's, by 0.07 eV/Å (12%). In 58 tests of r²SCAN, PBEsol and RPBE on small cells, these settings gave forces within 0.5% of those at 600 eV with the default cores.", "excess_energy_eV_per_ang": {"r²SCAN": 1.738, "HSE06": 1.767, "dielectric-dependent r²SCAN hybrid": 1.834}, "agreement": "They span 0.096 eV/Å, or 5% of their mean size.", "in_r²SCAN": {"core_energy_eV_per_ang": 1.257, "elastic_energy_eV_per_ang": 0.386, "prefactor_K_eV_per_ang": 0.226, "fault_energy_mJ_per_m2": 208, "excess_volume_ang3_per_ang": 3.6, "crystal": {"lattice_ang": {"a": 3.107, "c": 4.978}, "stiffness_GPa": {"C11": 409, "C12": 138, "C13": 106, "C33": 385, "C44": 124}}}, "forms": {"energy_over_r²SCAN's_lowest_form_eV_per_ang": {"Al core: glide set, with its core atoms paired along the line; N core: glide set, unreconstructed": {"r²SCAN": 0.0, "HSE06": 0.0, "dielectric-dependent r²SCAN hybrid": 0.0}, "shuffle set, without the glide set's core column": {"r²SCAN": 0.734, "HSE06": 0.739, "dielectric-dependent r²SCAN hybrid": 0.759}}, "agreement": "No method puts another form more than 0.005 eV/Å below r²SCAN's lowest."}, "Kohn_Sham_levels": {"about": "In eV above the perfect crystal's valence edge, as the potential at the atoms farthest from the cores places it, and at the mesh's k-points. They include the shifts from the array's strain and its fault. Where has_gap is false, bands overlap or are partly filled. bands has up to four filled and four empty ones that reach into the gap (in a magnetic cell each is one spin's), each as its lowest and highest level, its filling, and at its end nearest mid-gap its shares within 2.3 bonds of the N core and the Al core (where an even spread gives 0.11).", "r²SCAN": {"crystal's_gap": 4.91, "highest_filled_level": 0.81, "lowest_empty_level": 1.52, "has_gap": true, "sum_of_the_moments'_sizes_muB": 3.96}, "HSE06": {"crystal's_gap": 5.59, "highest_filled_level": 1.17, "lowest_empty_level": 2.31, "has_gap": true, "sum_of_the_moments'_sizes_muB": 3.96, "bands": [[0.58, 0.85, 1.0, 0.0, 0.91], [0.85, 1.06, 1.0, 0.0, 0.94], [1.0, 1.06, 1.0, 0.03, 0.91], [1.0, 1.17, 1.0, 0.87, 0.02], [2.31, 2.5, 0.0, 0.88, 0.0], [2.48, 2.51, 0.0, 0.88, 0.0], [2.49, 2.68, 0.0, 0.92, 0.0], [2.68, 2.79, 0.0, 0.9, 0.0]]}, "dielectric-dependent r²SCAN hybrid": {"crystal's_gap": 6.64, "highest_filled_level": 1.43, "lowest_empty_level": 3.31, "has_gap": true, "sum_of_the_moments'_sizes_muB": 4.02}}, "structure_in_r²SCAN": {"about": "z is along the line, and y normal to (0001). The atoms nearest to a core are given as element, x, y and z in Å from its middle, and Löwdin charge in e (less the cell's mean). Atoms count as bonded within 1.2 times the crystal's bond, and like ones that share no unlike neighbour within 1.22 times their covalent radii's sum and 1.4 bonds (1.5 if both lack a neighbour). A core is named after the element of most of its oddly bonded atoms.", "cell_ang": [[16.52, -14.95, 0.57], [15.78, 14.95, -0.74], [0.0, 0.0, 6.21]], "N core": {"period_ang": 3.11, "in_6.21_ang_of_line": {"rings_of_3_4_5_or_7_atoms": {}, "atoms_without_their_four_usual_neighbours": {"N bonded to 3 Al": 6}}, "shortest_and_longest_bonds_ang": {"Al–N": [1.82, 1.94]}, "least_and_greatest_bond_angle_deg": [97, 124], "least_and_greatest_Voronoi_volume_percent_over_the_crystal's": [-2.5, 38.5], "electron's_potential_energy_around_it_over_the_far_atoms'_eV": 0.1, "atoms": ["N 1.62 -0.85 2.35 -0.79", "N 1.62 -0.85 5.46 -0.79", "N -0.08 1.85 2.80 -0.94", "N -0.08 1.85 5.90 -0.94", "N -1.82 -0.85 3.16 -0.82", "N -1.82 -0.85 0.05 -0.82", "Al 2.37 -0.14 0.81 1.06", "Al 2.37 -0.14 3.92 1.06", "Al 0.78 2.29 1.23 1.06", "Al 0.78 2.29 4.34 1.06", "Al -2.57 -0.16 1.59 1.08", "Al -2.57 -0.16 4.70 1.08", "Al 1.22 -2.68 2.10 1.07", "Al 1.22 -2.68 5.21 1.07", "Al -1.85 2.29 6.08 1.07", "Al -1.85 2.29 2.97 1.07", "N 2.56 1.72 1.05 -1.07", "N 2.56 1.72 4.15 -1.07", "Al -1.53 -2.70 3.39 1.07", "Al -1.53 -2.70 0.28 1.07", "N -2.73 1.71 4.54 -1.08", "N -2.73 1.71 1.43 -1.08", "N 0.28 -3.27 3.62 -1.05", "N 0.28 -3.27 0.52 -1.05"]}, "Al core": {"period_ang": 3.11, "in_6.21_ang_of_line": {"rings_of_3_4_5_or_7_atoms": {}, "atoms_without_their_four_usual_neighbours": {"Al bonded to 3 N": 6}}, "shortest_and_longest_bonds_ang": {"Al–N": [1.86, 1.96]}, "least_and_greatest_bond_angle_deg": [101, 119], "least_and_greatest_Voronoi_volume_percent_over_the_crystal's": [-2.6, 31.3], "electron's_potential_energy_around_it_over_the_far_atoms'_eV": -0.16, "atoms": ["Al -1.41 0.73 0.70 0.79", "Al -1.41 0.73 3.81 0.79", "Al 0.07 -1.73 0.28 0.86", "Al 0.07 -1.73 3.39 0.86", "Al 1.58 0.73 3.11 0.82", "Al 1.58 0.73 0.00 0.82", "N -2.37 0.16 2.24 -1.04", "N -2.37 0.16 5.34 -1.04", "N -0.80 -2.32 4.96 -1.06", "N -0.80 -2.32 1.85 -1.06", "N 2.54 0.19 1.57 -1.06", "N 2.54 0.19 4.68 -1.06", "N -1.26 2.62 4.11 -1.04", "N -1.26 2.62 1.01 -1.04", "N 1.83 -2.30 3.25 -1.07", "N 1.83 -2.30 0.14 -1.07", "N 1.48 2.64 5.97 -1.05", "N 1.48 2.64 2.86 -1.05", "Al -2.56 -1.73 2.04 1.06", "Al -2.56 -1.73 5.14 1.06", "Al 2.69 -1.70 1.67 1.07", "Al 2.69 -1.70 4.78 1.07", "Al -0.32 3.24 2.61 1.05", "Al -0.32 3.24 5.72 1.05"]}}, "run_times": ["r²SCAN relaxations of a clean dipole's atoms and cell, in the DFT code, 4 runs (284 to 288 atoms): 1,423 to 2,246 s each on 8 vCPUs (AMD EPYC).", "r²SCAN single point of a clean dipole, with a search for lower electronic states, in the DFT code (284 atoms): 894 s on 8 vCPUs (AMD EPYC).", "HSE06 single point of a clean dipole, with a search for lower electronic states, in the DFT code (284 atoms): 28 s on one H200.", "dielectric-dependent r²SCAN hybrid single point of a clean dipole, with a search for lower electronic states, in the DFT code (284 atoms): 32 s on one H200.", "r²SCAN relaxations of the stacking fault alone, in the DFT code (12 atoms): 24 s on 8 vCPUs (AMD EPYC).", "a search for other forms of the cores, with the learned potential PET-MAD, 2 runs (284 to 288 atoms): 509 to 663 s each on 16 vCPUs (Intel Xeon).", "r²SCAN single point of the perfect supercell, with a search for lower electronic states, in the DFT code (288 atoms): 177 s on 8 vCPUs (AMD EPYC).", "HSE06 single point of the perfect supercell, with a search for lower electronic states, in the DFT code (288 atoms): 19 s on one H200.", "dielectric-dependent r²SCAN hybrid single point of the perfect supercell, with a search for lower electronic states, in the DFT code (288 atoms): 28 s on one H200."]}